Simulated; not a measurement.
{"subject": "Diffusion of P along the coincidence interface of Rh(111) with Si-terminated 3C-SiC(111)", "series": ["Solutes and the host's own atoms diffusing along the coincidence interface of Rh(111) with Si-terminated 3C-SiC(111), in which the moving element changes", "Diffusion of P along interfaces of Rh (fcc), in which the liner or cap changes"], "method": "Plane-wave PAW r²SCAN, at a cutoff of 450 eV, with no spin–orbit coupling, zero-point energy, tunnelling or entropy. The periodic cell has 156 sites and one defect, 9.3 Å from its images. Its size is fixed, as are the atoms at its second interface, 15.2 Å away through the Rh and 10.2 Å on the other side. The perfect crystal's cell has 108 sites, and meshes that are about as dense. A learned potential proposed the defect's forms and the hops between them, some of several atoms at once, from 4.5 Å into the Rh, where heights are negative, to 1.0 Å beyond the interface. The guest wasn't tried on the sites of the SiC or inside that, where it may lie lower. An optimiser of ours then relaxed on r²SCAN's forces the forms that might be lowest, and the forms and saddles of the lowest routes, aiming at 0.03 eV/Å, on 6 k-points and with a Gaussian smearing of 0.25 eV. Those runs had no spin. Hops in which atoms pass from site to site in a ring round the cell were left out. Each relaxed hop was traced from end to end, in steps that move no atom by more than about 1 Å, so a short one may have no points but its ends and its top. No frequencies were calculated. Each energy is a single point on 33 k-points, with a search for lower electronic states, extrapolated from a smearing of 0.15 eV. There the program solves a few k-points and interpolates to the rest, and the search's trials take a coarser mesh. The other methods are such single points on r²SCAN's deciding structures, on 33 k-points, scaled to their own volume of Rh: PBEsol (390 eV, lengths × 0.9943) and RPBE (390 eV, lengths × 1.0142). Lengths, charges and moments are r²SCAN's. A route is a chain of hops that carries P on without end, at least partly along the named direction, and its migration barrier is its highest point over that defect's lowest form. A guest and its vacancy or extra atom travel together, within about half the cell's width, so routes on which they part are left out. Each activation energy counts from the lowest state in its own cell, so where the interface binds the mover it can have a higher one than the crystal and still carry more. An activation energy adds the cost of forming that defect from the lowest state of P in the same cell, with the host's atoms taken from or given to the perfect crystal.", "known_errors": "In random cases without a gap, a second search, twice as hard and on another potential, changed the easiest direction's value by 0.03 eV on average (2% of the mean value), and by over 0.1 eV in 4 of 32, and the other direction's by 0.02 eV on average (1% of the mean value), and by over 0.1 eV in 3 of 32. In tests, mostly of metals' grain boundaries, a new search in a cell of about twice the area changed the easiest direction's value by 0.15 eV on average (8% of the mean value), and by over 0.1 eV in 7 of 12, and the other direction's by 0.13 eV on average (6% of the mean value), and by over 0.1 eV in 3 of 11. One ordered boundary or interface at 0 K isn't a real one, which is more disordered and has many routes.", "lab_check": "This sort missed its lab check, of activation energies along wires' interfaces. Differences between liners or caps were off by 0.39 eV, or 128% of their measured size. Real liners and caps are often amorphous, and ours are crystals.", "clean_interface": {"method": "r²SCAN", "surface_cells_of_wire_and_partner": [4, 3], "angle_between_their_shortest_lattice_vectors_deg": 30.0, "wire_strain_percent": 0, "partner_principal_strains_percent": [0.7, 0.7], "wire_thickness_A": 15.2, "partner_thickness_A": 10.2, "wire_atoms_in_a_full_layer": 12, "wire_atoms_added_at_the_interface": 0, "wires_outer_layers": [{"atoms": 12, "spacing_from_the_partners_first_layer_A": 2.18}], "pairs_across_the_interface": {"Rh-C": {"shortest_A": 2.6, "within_2.62_A": {"pairs_per_nm2": 4.0, "mean_A": 2.6}}, "Rh-Si": {"shortest_A": 2.37, "within_3.04_A": {"pairs_per_nm2": 24.0, "mean_A": 2.56}}}, "work_of_separation_J_m2": 4.39, "work_of_parting_one_layer_within_the_wire_J_m2": 3.78, "found_by": "learned potentials' searches over translations and the number of the wire's atoms, with the lowest forms relaxed in r²SCAN. The orientation and termination were chosen, and the interface was kept sharp."}, "in_the_perfect_crystal": [{"defect": "P on a site", "searched": {"PET-MAD": {"starts": 5, "forms": 1}, "r²SCAN": {"forms": 1}}, "forms": [{"form": "A", "P": {"neighbours_A": {"Rh": [2.61, 2.62, 2.63, 2.64, 2.65, 2.67, 2.67, 2.68, 2.68, 2.7, 2.71, 2.71]}, "next_atom_beyond_those_A": 3.76, "Voronoi_volume_A3": 13.4, "from_the_nearest_Rh_site_A": 0.06, "Bader_charge_e": -0.1}, "over_the_lowest_form_eV": {"r²SCAN": 0.0}}], "lowest_form_over_the_lowest_state_of_P_here_eV": {"r²SCAN": 0.0, "PBEsol": 0.0, "RPBE": 0.0}}, {"defect": "P in place of Rh, with one Rh vacancy", "searched": {"PET-MAD": {"starts": 20, "forms": 6, "paths": 21}, "r²SCAN": {"forms": 1, "paths": 2, "further_tops_looked_at": 1}}, "forms": [{"form": "A", "P": {"neighbours_A": {"Rh": [2.26, 2.26, 2.27, 2.27]}, "next_atom_beyond_those_A": 3.0, "Voronoi_volume_A3": 16.0, "from_the_nearest_Rh_site_A": 1.34, "Bader_charge_e": 0.22}, "emptiest_Rh_site_before_it_was_emptied": {"neighbours_A": {"Rh": [2.69, 2.69, 2.69, 2.69, 2.69, 2.69, 2.69, 2.69, 2.69, 2.69, 2.69, 2.69]}, "next_atom_beyond_those_A": 3.8, "Voronoi_volume_A3": 13.7}, "nearest_atom_to_that_site_now_A": 1.35, "P_to_that_A": 1.35, "over_the_lowest_form_eV": {"r²SCAN": 0.0}}], "lowest_form_over_the_lowest_state_of_P_here_eV": {"r²SCAN": 1.33, "PBEsol": 1.72, "RPBE": 1.25}, "main_hops": [{"hop": 1, "between_forms": ["A", "A"], "atoms_that_move_A": [["Rh", 2.58], ["Rh", 2.58], ["P", 1.9]], "P_at_the_top": {"neighbours_A": {"Rh": [2.22, 2.33, 2.33, 2.4, 2.4, 2.63, 2.67, 2.67]}, "next_atom_beyond_those_A": 2.9, "Voronoi_volume_A3": 12.1, "Bader_charge_e": 0.1}, "top_over_its_two_ends_eV": {"r²SCAN": [0.74, 0.74]}, "top_over_the_lowest_form_eV": {"r²SCAN": 0.74}}], "lowest_route_in_any_direction": {"hops_in_a_repeat": 2, "repeat_A": 3.8, "highest_hop": 1, "migration_barrier_eV": {"r²SCAN": 0.74, "PBEsol": 0.79, "RPBE": 0.65}}}, {"defect": "P as an interstitial, or on a site beside an interstitial Rh atom", "searched": {"PET-MAD": {"starts": 41, "forms": 2, "paths": 21}, "r²SCAN": {"forms": 2, "paths": 3}}, "forms": [{"form": "A", "P": {"neighbours_A": {"Rh": [2.15, 2.15, 2.15, 2.15, 2.15, 2.15]}, "next_atom_beyond_those_A": 3.33, "Voronoi_volume_A3": 9.9, "from_the_nearest_Rh_site_A": 1.9, "Bader_charge_e": 0.57}, "over_the_lowest_form_eV": {"r²SCAN": 0.0}}, {"form": "B", "P": {"neighbours_A": {"Rh": [2.06, 2.06, 2.06, 2.06]}, "next_atom_beyond_those_A": 3.16, "Voronoi_volume_A3": 11.9, "from_the_nearest_Rh_site_A": 1.64, "Bader_charge_e": 0.93}, "over_the_lowest_form_eV": {"r²SCAN": 2.03}}], "lowest_form_over_the_lowest_state_of_P_here_eV": {"r²SCAN": 1.03, "PBEsol": 1.43, "RPBE": 0.8}, "main_hops": [{"hop": 1, "between_forms": ["A", "B"], "atoms_that_move_A": [["P", 1.64]], "P_at_the_top": {"neighbours_A": {"Rh": [2.03, 2.03, 2.03, 2.19]}, "next_atom_beyond_those_A": 2.81, "Voronoi_volume_A3": 11.4, "Bader_charge_e": 0.9}, "top_over_its_two_ends_eV": {"r²SCAN": [2.13, 0.11]}, "top_over_the_lowest_form_eV": {"r²SCAN": 2.13}}], "lowest_route_in_any_direction": {"hops_in_a_repeat": 2, "repeat_A": 2.69, "highest_hop": 1, "migration_barrier_eV": {"r²SCAN": 2.13, "PBEsol": 2.21, "RPBE": 1.97}}}], "at_the_interface": [{"defect": "P on a site", "searched": {"PET-MAD": {"starts": 20, "forms": 4}, "r²SCAN": {"forms": 2}}, "forms": [{"form": "A", "P": {"height_A": -1.54, "neighbours_A": {"Rh": [2.4, 2.4, 2.4, 2.48, 2.48, 2.48, 2.79, 2.79, 2.79]}, "next_atom_beyond_those_A": 3.25, "Voronoi_volume_A3": 13.5, "from_the_nearest_Rh_site_A": 0.57, "Bader_charge_e": -0.01}, "over_the_lowest_form_eV": {"r²SCAN": 0.0}}], "lowest_form_over_the_lowest_state_of_P_here_eV": {"r²SCAN": 0.0, "PBEsol": 0.0, "RPBE": 0.0}}, {"defect": "P in place of Rh, with one Rh vacancy", "searched": {"PET-MAD": {"starts": 96, "forms": 68, "paths": 279}, "r²SCAN": {"forms": 11, "paths": 8, "further_tops_looked_at": 5}}, "forms": [{"form": "A", "P": {"height_A": -1.57, "neighbours_A": {"Rh": [2.32, 2.32, 2.34, 2.43, 2.48, 2.71, 2.82, 2.85]}, "next_atom_beyond_those_A": 3.24, "Voronoi_volume_A3": 14.3, "from_the_nearest_Rh_site_A": 0.61, "Bader_charge_e": 0.06}, "emptiest_Rh_site_before_it_was_emptied": {"height_A": -3.29, "neighbours_A": {"Rh": [2.65, 2.66, 2.66, 2.68, 2.68, 2.69, 2.69, 2.69, 2.7, 2.71, 2.71, 2.79]}, "next_atom_beyond_those_A": 3.77, "Voronoi_volume_A3": 13.8}, "nearest_atom_to_that_site_now_A": 2.35, "P_to_that_A": 2.37, "over_the_lowest_form_eV": {"r²SCAN": 0.0}}, {"form": "B", "P": {"height_A": -1.5, "neighbours_A": {"Rh": [2.25, 2.28, 2.29, 2.34, 2.38, 2.67, 2.67, 2.72], "Si": [2.85]}, "next_atom_beyond_those_A": 3.22, "Voronoi_volume_A3": 12.1, "from_the_nearest_Rh_site_A": 0.64, "Bader_charge_e": 0.07}, "emptiest_Rh_site_before_it_was_emptied": {"height_A": -1.13, "neighbours_A": {"Si": [2.37], "Rh": [2.65, 2.67, 2.68, 2.68, 2.68, 2.69, 2.69, 2.69, 2.71]}, "next_atom_beyond_those_A": 3.26, "Voronoi_volume_A3": 14.1}, "nearest_atom_to_that_site_now_A": 1.67, "P_to_that_A": 3.17, "host_atoms_well_off_their_sites": 1, "over_the_lowest_form_eV": {"r²SCAN": 0.04}}, {"form": "C", "P": {"height_A": -1.44, "neighbours_A": {"Rh": [2.37, 2.42, 2.46, 2.46, 2.47, 2.53, 2.88, 2.88], "Si": [2.88]}, "next_atom_beyond_those_A": 3.38, "Voronoi_volume_A3": 14.6, "from_the_nearest_Rh_site_A": 0.39, "Bader_charge_e": -0.07}, "emptiest_Rh_site_before_it_was_emptied": {"height_A": -0.96, "neighbours_A": {"C": [2.6], "Rh": [2.67, 2.67, 2.67, 2.71, 2.71, 2.71, 2.79, 2.79, 2.79], "Si": [2.76, 2.76, 2.76]}, "next_atom_beyond_those_A": 3.9, "Voronoi_volume_A3": 14.1}, "nearest_atom_to_that_site_now_A": 2.48, "P_to_that_A": 2.52, "over_the_lowest_form_eV": {"r²SCAN": 0.07}}, {"form": "D", "P": {"height_A": -1.48, "neighbours_A": {"Rh": [2.34, 2.37, 2.4, 2.41, 2.44, 2.62, 2.82, 2.86], "Si": [2.85]}, "next_atom_beyond_those_A": 3.45, "Voronoi_volume_A3": 13.9, "from_the_nearest_Rh_site_A": 0.37, "Bader_charge_e": -0.05}, "emptiest_Rh_site_before_it_was_emptied": {"height_A": -1.13, "neighbours_A": {"Si": [2.37], "Rh": [2.65, 2.67, 2.68, 2.68, 2.68, 2.69, 2.69, 2.69, 2.71]}, "next_atom_beyond_those_A": 3.26, "Voronoi_volume_A3": 14.1}, "nearest_atom_to_that_site_now_A": 2.29, "P_to_that_A": 2.63, "over_the_lowest_form_eV": {"r²SCAN": 0.22}}, {"form": "E", "P": {"height_A": -1.5, "neighbours_A": {"Rh": [2.3, 2.36, 2.39, 2.44, 2.44, 2.65, 2.87, 3.0], "Si": [2.83]}, "next_atom_beyond_those_A": 3.45, "Voronoi_volume_A3": 14.3, "from_the_nearest_Rh_site_A": 0.39, "Bader_charge_e": -0.05}, "emptiest_Rh_site_before_it_was_emptied": {"height_A": -1.13, "neighbours_A": {"Si": [2.37], "Rh": [2.65, 2.67, 2.68, 2.68, 2.68, 2.69, 2.69, 2.69, 2.71]}, "next_atom_beyond_those_A": 3.26, "Voronoi_volume_A3": 14.1}, "nearest_atom_to_that_site_now_A": 2.37, "P_to_that_A": 2.64, "over_the_lowest_form_eV": {"r²SCAN": 0.22}}], "lowest_form_over_the_lowest_state_of_P_here_eV": {"r²SCAN": 1.09, "PBEsol": 1.15, "RPBE": 1.07}, "main_hops": [{"hop": 1, "between_forms": ["one that isn't listed", "one that isn't listed"], "atoms_that_move_A": [["Rh", 1.55]], "Rh_at_the_top": {"height_A": -0.88, "neighbours_A": {"Si": [2.26], "P": [2.34], "Rh": [2.58, 2.66], "C": [2.72]}, "next_atom_beyond_those_A": 3.01, "Voronoi_volume_A3": 17.2, "Bader_charge_e": -0.43}, "top_over_the_lowest_form_eV": {"r²SCAN": 0.69}}, {"hop": 2, "between_forms": ["E", "D"], "atoms_that_move_A": [["P", 2.55]], "P_at_the_top": {"height_A": -1.55, "neighbours_A": {"Rh": [2.18, 2.19, 2.35, 2.41, 2.59]}, "next_atom_beyond_those_A": 2.91, "Voronoi_volume_A3": 16.0, "Bader_charge_e": 0.12}, "top_over_its_two_ends_eV": {"r²SCAN": [0.47, 0.48]}, "top_over_the_lowest_form_eV": {"r²SCAN": 0.7}}, {"hop": 3, "between_forms": ["one that isn't listed", "one that isn't listed"], "atoms_that_move_A": [["Rh", 1.19], ["Rh", 0.93]], "Rh_at_the_top": {"height_A": -0.94, "neighbours_A": {"Si": [2.43, 2.66], "P": [2.43], "Rh": [2.63, 2.68, 2.77, 2.9], "C": [2.9]}, "next_atom_beyond_those_A": 3.06, "Voronoi_volume_A3": 16.0, "Bader_charge_e": -0.25}, "top_over_the_lowest_form_eV": {"r²SCAN": 0.71}}, {"hop": 4, "between_forms": ["C", "D"], "atoms_that_move_A": [["Rh", 2.09]], "Rh_at_the_top": {"height_A": -1.15, "neighbours_A": {"P": [2.22], "Si": [2.33]}, "next_atom_beyond_those_A": 2.58, "Voronoi_volume_A3": 17.6, "Bader_charge_e": -0.44}, "top_over_its_two_ends_eV": {"r²SCAN": [0.65, 0.51]}, "top_over_the_lowest_form_eV": {"r²SCAN": 0.73}}, {"hop": 5, "between_forms": ["B", "D"], "atoms_that_move_A": [["Rh", 1.72]], "Rh_at_the_top": {"height_A": -0.92, "neighbours_A": {"P": [2.38], "Si": [2.4, 2.72], "Rh": [2.59, 2.67, 2.79, 2.96], "C": [2.71]}, "next_atom_beyond_those_A": 3.07, "Voronoi_volume_A3": 16.4, "Bader_charge_e": -0.24}, "top_over_its_two_ends_eV": {"r²SCAN": [0.77, 0.59]}, "top_over_the_lowest_form_eV": {"r²SCAN": 0.81}}], "lowest_route_along_[-101]": {"hops_in_a_repeat": 10, "repeat_A": {"[-101]": 2.69, "[1-21]": 4.65}, "highest_hop": 5, "migration_barrier_eV": {"r²SCAN": 0.81, "PBEsol": 0.69, "RPBE": 0.69}}, "lowest_route_along_[1-21]": {"hops_in_a_repeat": 10, "repeat_A": {"[-101]": 2.69, "[1-21]": 4.65}, "highest_hop": 5, "migration_barrier_eV": {"r²SCAN": 0.81, "PBEsol": 0.69, "RPBE": 0.69}}}, {"defect": "P as an interstitial, or on a site beside an interstitial Rh atom", "searched": {"PET-MAD": {"starts": 136, "forms": 19, "paths": 99}, "r²SCAN": {"forms": 1, "paths": 2}}, "forms": [{"form": "A", "P": {"height_A": -2.13, "neighbours_A": {"Rh": [2.12, 2.15, 2.16, 2.17, 2.22, 2.29]}, "next_atom_beyond_those_A": 3.05, "Voronoi_volume_A3": 10.4, "from_the_nearest_Rh_site_A": 1.75, "Bader_charge_e": 0.44}, "over_the_lowest_form_eV": {"r²SCAN": 0.0}}], "lowest_form_over_the_lowest_state_of_P_here_eV": {"r²SCAN": 0.85, "PBEsol": 1.0, "RPBE": 0.61}, "main_hops": [{"hop": 1, "between_forms": ["A", "A"], "atoms_that_move_A": [["P", 3.12]], "P_at_the_top": {"height_A": -1.99, "neighbours_A": {"Rh": [2.05, 2.07, 2.29, 2.3, 2.36, 2.4]}, "next_atom_beyond_those_A": 2.89, "Voronoi_volume_A3": 11.0, "Bader_charge_e": 0.38}, "top_over_its_two_ends_eV": {"r²SCAN": [1.4, 1.4]}, "top_over_the_lowest_form_eV": {"r²SCAN": 1.4}}], "lowest_route_along_[-101]": {"hops_in_a_repeat": 2, "repeat_A": {"[-101]": 5.38, "[1-21]": 0.0}, "highest_hop": 1, "migration_barrier_eV": {"r²SCAN": 1.4, "PBEsol": 1.35, "RPBE": 1.29}}, "lowest_route_along_[1-21]": {"hops_in_a_repeat": 2, "repeat_A": {"[-101]": 2.69, "[1-21]": 4.66}, "highest_hop": 1, "migration_barrier_eV": {"r²SCAN": 1.4, "PBEsol": 1.35, "RPBE": 1.29}}}], "result": {"in the perfect crystal": {"carried_in_r²SCAN_by": "P in place of Rh, with one Rh vacancy", "activation_energy_eV": {"r²SCAN": 2.07, "PBEsol": 2.51, "RPBE": 1.9}}, "along [-101]": {"carried_in_r²SCAN_by": "P in place of Rh, with one Rh vacancy", "activation_energy_eV": {"r²SCAN": 1.9, "PBEsol": 1.84, "RPBE": 1.76}}, "along [1-21]": {"carried_in_r²SCAN_by": "P in place of Rh, with one Rh vacancy", "activation_energy_eV": {"r²SCAN": 1.9, "PBEsol": 1.84, "RPBE": 1.76}}, "segregation_energy_eV_negative_if_bound": {"r²SCAN": -0.68, "PBEsol": -0.4, "RPBE": -0.63}, "easiest_top_over_the_lowest_state_in_the_perfect_crystal_eV": {"r²SCAN": 1.22, "PBEsol": 1.44, "RPBE": 1.12}, "easiest_direction_less_the_perfect_crystal_eV": {"r²SCAN": -0.17, "PBEsol": -0.67, "RPBE": -0.14}, "agreement": "The methods agree on the sign. In r²SCAN, PBEsol and RPBE the activation energy is lower along the interface. They span 0.53 eV, or 79% of the largest.", "with_the_segregation_energy_counted": {"about": "That difference plus the segregation energy is the change in the activation energy of the flux of P, while it's dilute and in equilibrium with the perfect crystal. A strongly bound one soon fills its sites, and then gains less.", "easiest_direction_less_the_perfect_crystal_eV": {"r²SCAN": -0.85, "PBEsol": -1.07, "RPBE": -0.77}, "agreement": "The methods agree on the sign. In r²SCAN, PBEsol and RPBE that flux has a lower activation energy along the interface. They span 0.30 eV, or 28% of the largest."}, "log10_rates": {"about": "The common logarithm of (kT/h) exp(−E/kT), per second, with that activation energy as E. The prefactor is assumed, and entropies and correlation are left out, so it may be off by a few powers of ten.", "at_100_C": {"easiest direction": {"r²SCAN": -12.8, "PBEsol": -12.0, "RPBE": -10.9, "spread": 1.9}, "perfect crystal": {"r²SCAN": -15.1, "PBEsol": -21.0, "RPBE": -12.8, "spread": 8.2}}, "at_400_C": {"easiest direction": {"r²SCAN": -1.1, "PBEsol": -0.6, "RPBE": -0.0, "spread": 1.1}, "perfect crystal": {"r²SCAN": -2.4, "PBEsol": -5.6, "RPBE": -1.1, "spread": 4.5}}}}, "structures": {"of": "P in place of Rh, with one Rh vacancy, at the interface, relaxed in r²SCAN", "cell_A": [[8.0618, 4.6545, 0.0], [-8.0618, 4.6545, 0.0], [0.0, 0.0, 25.4217]], "interface_at_z_A": 12.71, "symbols": "Si Si Si C C C Si Si Si C C C Si Si Si C C C Rh Rh Rh Rh Rh Rh Rh Rh Rh Rh Rh Rh Si Si Si C C C Si Si Si C C C Si Si Si C C C Si Si Si C C C Si Si Si C C C Si Si Si C C C Si Si Si C C C Si Si Si C C C Si Si Si C C C Rh Rh Rh Rh Rh Rh Rh Rh Rh Rh Rh Rh Rh Rh Rh Rh Rh Rh Rh Rh Rh Rh Rh Rh Rh Rh Rh Rh Rh Rh Rh Rh Rh Rh Rh Rh Rh Rh Rh Rh Rh Rh Rh Rh Rh Rh Rh Rh Rh Rh Rh Rh Rh Rh Rh Rh Rh Rh Rh Rh Rh Rh Rh Rh Rh Rh Rh Rh Rh Rh P", "lowest_form_A": [[2.69, 1.55, 21.38], [2.68, 4.65, 21.38], [-0.0, 3.11, 21.38], [3.58, 3.1, 22.02], [0.89, 1.55, 22.0], [0.89, 4.65, 21.87], [-0.0, 6.2, 21.38], [-0.01, 9.3, 21.38], [-2.69, 7.76, 21.38], [0.89, 7.76, 22.02], [-1.8, 6.2, 22.0], [-1.8, 9.31, 21.87], [5.37, 6.2, 21.38], [5.37, 9.3, 21.38], [2.68, 7.76, 21.38], [6.27, 7.76, 22.02], [3.58, 6.2, 22.0], [3.58, 9.31, 21.87], [0.89, 4.65, 23.93], [2.23, 2.31, 23.86], [-0.44, 2.33, 23.86], [0.88, 0.01, 23.86], [-1.8, 9.31, 23.93], [-0.46, 6.97, 23.86], [-3.12, 6.98, 23.86], [-1.8, 4.66, 23.86], [3.58, 9.31, 23.93], [4.92, 6.97, 23.86], [2.25, 6.98, 23.86], [3.57, 4.66, 23.86], [2.66, 1.59, 13.8], [-2.64, 4.65, 13.8], [-0.02, 3.07, 13.8], [3.58, 3.09, 14.5], [0.89, 1.55, 14.49], [0.89, 4.65, 14.41], [0.89, 4.65, 16.32], [3.58, 3.1, 16.37], [0.9, 1.55, 16.36], [4.47, 1.54, 16.97], [-0.89, 4.65, 16.97], [1.78, 3.11, 16.98], [1.78, 3.1, 18.86], [4.47, 1.54, 18.86], [-0.89, 4.65, 18.86], [-2.68, 4.65, 19.48], [-0.01, 3.09, 19.48], [2.68, 1.56, 19.48], [-0.02, 6.23, 13.86], [-5.34, 9.31, 13.85], [-2.72, 7.7, 13.8], [0.9, 7.76, 14.51], [-1.8, 6.2, 14.51], [-1.79, 9.3, 14.34], [-1.79, 9.31, 16.31], [0.9, 7.76, 16.37], [-1.8, 6.2, 16.37], [1.78, 6.2, 16.98], [-3.57, 9.31, 16.96], [-0.9, 7.77, 16.96], [-0.9, 7.76, 18.86], [1.79, 6.2, 18.86], [-3.58, 9.31, 18.86], [-5.36, 9.3, 19.48], [-2.7, 7.74, 19.48], [-0.01, 6.22, 19.48], [5.34, 6.25, 13.8], [0.05, 9.3, 13.8], [2.66, 7.71, 13.8], [6.27, 7.75, 14.48], [3.58, 6.2, 14.51], [3.58, 9.3, 14.35], [3.58, 9.31, 16.32], [6.27, 7.76, 16.36], [3.58, 6.21, 16.37], [7.16, 6.19, 16.96], [1.8, 9.31, 16.97], [4.47, 7.77, 16.96], [4.47, 7.76, 18.86], [7.16, 6.2, 18.86], [1.8, 9.31, 18.86], [0.01, 9.31, 19.47], [2.68, 7.74, 19.48], [5.36, 6.22, 19.47], [2.25, 3.88, 0.66], [3.57, 1.56, 0.66], [0.89, 1.55, 0.6], [-0.46, 3.87, 0.66], [3.58, 3.1, 2.85], [4.93, 0.78, 2.83], [2.23, 0.78, 2.82], [0.89, 3.1, 2.82], [-0.45, 2.33, 5.03], [-1.79, 4.66, 5.02], [0.89, 4.65, 5.02], [2.23, 2.33, 5.02], [0.89, 1.58, 7.25], [-0.44, 3.87, 7.22], [2.21, 3.86, 7.21], [3.57, 1.56, 7.22], [2.22, 0.79, 9.4], [3.56, 3.1, 9.37], [4.9, 0.78, 9.4], [2.28, 2.27, 11.57], [-0.17, 2.71, 11.48], [-1.88, 4.67, 11.56], [-0.44, 8.53, 0.66], [0.89, 6.22, 0.66], [-1.8, 6.21, 0.6], [-3.15, 8.52, 0.66], [0.89, 7.76, 2.86], [2.24, 5.43, 2.82], [-0.45, 5.44, 2.82], [-1.8, 7.76, 2.82], [-3.14, 6.99, 5.02], [-4.48, 9.31, 5.03], [-1.8, 9.31, 5.03], [-0.46, 6.99, 5.03], [-1.82, 6.22, 7.2], [-3.14, 8.56, 7.23], [-0.46, 8.54, 7.24], [0.89, 6.2, 7.2], [-0.45, 5.37, 9.35], [-1.78, 7.77, 9.44], [0.88, 7.77, 9.38], [2.21, 5.4, 9.34], [-1.8, 9.32, 11.75], [-0.32, 6.78, 11.61], [-3.11, 7.03, 11.58], [-4.71, 9.28, 11.59], [4.94, 8.53, 0.66], [6.26, 6.22, 0.66], [3.58, 6.21, 0.6], [2.22, 8.52, 0.66], [6.26, 7.76, 2.85], [7.61, 5.43, 2.82], [4.92, 5.43, 2.83], [3.58, 7.76, 2.82], [2.23, 6.98, 5.02], [0.89, 9.32, 5.03], [3.57, 9.32, 5.03], [4.92, 6.99, 5.02], [3.6, 6.22, 7.2], [2.22, 8.55, 7.22], [4.92, 8.55, 7.2], [6.28, 6.21, 7.23], [4.92, 5.42, 9.45], [3.59, 7.78, 9.39], [6.27, 7.75, 9.36], [7.6, 5.47, 9.45], [3.58, 9.31, 11.69], [4.96, 6.96, 11.57], [2.28, 7.04, 11.56], [0.85, 9.32, 11.57], [0.92, 4.74, 11.14]], "top_of_the_easiest_route_A": [[2.69, 1.55, 21.38], [2.68, 4.65, 21.38], [-0.0, 3.11, 21.38], [3.58, 3.1, 22.02], [0.89, 1.55, 22.0], [0.89, 4.65, 21.87], [0.0, 6.2, 21.38], [-0.01, 9.3, 21.38], [-2.69, 7.76, 21.38], [0.89, 7.76, 22.02], [-1.8, 6.2, 22.0], [-1.8, 9.31, 21.87], [5.37, 6.2, 21.38], [5.37, 9.3, 21.38], [2.68, 7.76, 21.38], [6.27, 7.76, 22.02], [3.58, 6.2, 22.0], [3.58, 9.31, 21.87], [0.89, 4.65, 23.93], [2.23, 2.31, 23.86], [-0.44, 2.33, 23.86], [0.88, 0.01, 23.86], [-1.8, 9.31, 23.93], [-0.46, 6.97, 23.86], [-3.12, 6.98, 23.86], [-1.8, 4.66, 23.86], [3.58, 9.31, 23.93], [4.92, 6.97, 23.86], [2.25, 6.98, 23.86], [3.57, 4.66, 23.86], [2.77, 1.52, 13.83], [-2.59, 4.64, 13.81], [-0.01, 3.05, 13.82], [3.63, 3.11, 14.38], [0.98, 1.56, 14.45], [0.89, 4.65, 14.36], [0.92, 4.65, 16.31], [3.62, 3.09, 16.32], [0.94, 1.54, 16.34], [4.5, 1.53, 16.94], [-0.86, 4.65, 16.96], [1.83, 3.11, 16.94], [1.81, 3.1, 18.85], [4.49, 1.54, 18.85], [-0.87, 4.65, 18.86], [-2.66, 4.65, 19.46], [0.01, 3.09, 19.46], [2.69, 1.56, 19.47], [0.01, 6.26, 13.79], [-5.34, 9.31, 13.79], [-2.59, 7.74, 13.77], [0.94, 7.75, 14.51], [-1.76, 6.21, 14.49], [-1.72, 9.33, 14.37], [-1.75, 9.31, 16.31], [0.92, 7.75, 16.36], [-1.76, 6.2, 16.36], [1.81, 6.18, 16.95], [-3.54, 9.29, 16.94], [-0.88, 7.76, 16.96], [-0.88, 7.76, 18.86], [1.8, 6.19, 18.86], [-3.56, 9.3, 18.85], [-5.35, 9.3, 19.47], [-2.68, 7.74, 19.47], [0.01, 6.21, 19.47], [5.4, 6.25, 13.77], [0.1, 9.3, 13.8], [2.69, 7.69, 13.78], [6.3, 7.74, 14.52], [3.62, 6.17, 14.45], [3.64, 9.26, 14.4], [3.61, 9.28, 16.33], [6.3, 7.74, 16.37], [3.61, 6.18, 16.34], [7.2, 6.19, 16.95], [1.83, 9.3, 16.96], [4.5, 7.74, 16.96], [4.49, 7.75, 18.86], [7.18, 6.19, 18.86], [1.81, 9.3, 18.86], [0.03, 9.3, 19.47], [2.69, 7.74, 19.47], [5.38, 6.21, 19.46], [2.23, 3.88, 0.67], [3.56, 1.57, 0.66], [0.88, 1.56, 0.6], [-0.48, 3.87, 0.66], [3.54, 3.11, 2.86], [4.89, 0.79, 2.84], [2.2, 0.79, 2.84], [0.86, 3.11, 2.84], [-0.5, 2.34, 5.05], [-1.85, 4.68, 5.04], [0.84, 4.67, 5.04], [2.18, 2.34, 5.04], [0.83, 1.57, 7.25], [-0.53, 3.91, 7.21], [2.16, 3.9, 7.24], [3.52, 1.57, 7.24], [2.2, 0.8, 9.46], [0.82, 3.19, 9.42], [3.51, 3.16, 9.37], [4.85, 0.82, 9.5], [1.23, 4.5, 11.96], [-0.5, 2.36, 11.62], [-1.86, 4.67, 11.59], [-0.46, 8.54, 0.67], [0.87, 6.22, 0.66], [-1.81, 6.21, 0.6], [-3.17, 8.53, 0.66], [0.86, 7.77, 2.87], [2.2, 5.44, 2.84], [-0.49, 5.44, 2.83], [-1.83, 7.77, 2.84], [-3.19, 6.99, 5.05], [-4.53, 9.33, 5.05], [-1.85, 9.32, 5.05], [-0.5, 6.99, 5.05], [-1.87, 6.23, 7.26], [-3.2, 8.57, 7.23], [-0.53, 8.55, 7.25], [0.84, 6.22, 7.23], [-0.52, 5.46, 9.42], [-1.91, 7.8, 9.48], [0.81, 7.77, 9.39], [2.17, 5.45, 9.47], [-1.92, 9.26, 11.78], [-0.5, 6.91, 11.61], [-3.84, 7.24, 11.79], [4.92, 8.54, 0.67], [6.24, 6.22, 0.66], [3.56, 6.21, 0.6], [2.21, 8.53, 0.66], [6.23, 7.77, 2.87], [7.58, 5.44, 2.84], [4.89, 5.44, 2.83], [3.55, 7.77, 2.83], [2.19, 6.99, 5.03], [0.84, 9.32, 5.05], [3.53, 9.33, 5.06], [4.87, 7.0, 5.05], [3.52, 6.22, 7.26], [2.17, 8.54, 7.22], [4.85, 8.57, 7.26], [6.2, 6.23, 7.25], [4.84, 5.44, 9.5], [3.5, 7.78, 9.45], [6.2, 7.79, 9.39], [7.51, 5.43, 9.43], [3.46, 9.34, 11.9], [4.86, 7.0, 11.59], [2.17, 7.0, 11.58], [0.78, 9.3, 11.58], [1.93, 2.28, 11.23]]}, "run_times": ["search for forms and paths on the learned potential PET-MAD, 23 runs (107 to 157 atoms): 3 to 856 s each on 8 vCPUs (AMD EPYC, Intel Xeon).", "search for forms and paths on the learned potential PET-MAD, 2 runs (155 to 157 atoms): 1,393 to 2,335 s each on 16 vCPUs (AMD EPYC, Intel Xeon).", "force constants on the learned potential PET-MAD, from which DFT's optimiser starts, 10 runs (155 to 157 atoms): 42 to 339 s each on 8 vCPUs (AMD EPYC, Intel Xeon).", "r²SCAN relaxations of forms, paths and saddles in the DFT code, 13 runs (155 to 157 atoms): 9 to 121 s each on one H100.", "r²SCAN single point, with a search for lower electronic states, in the DFT code, 19 runs (107 to 157 atoms): 33 to 73 s each on one H100.", "PBEsol stresses of the perfect crystal, for its lattice, in the DFT code (1 atoms): 6 s on 16 vCPUs (AMD EPYC).", "PBEsol single point, with a search for lower electronic states, in the DFT code, 9 runs (108 to 157 atoms): 20 to 31 s each on one H100.", "RPBE stresses of the perfect crystal, for its lattice, in the DFT code (1 atoms): 5 s on 16 vCPUs (AMD EPYC).", "RPBE single point, with a search for lower electronic states, in the DFT code, 9 runs (108 to 157 atoms): 21 to 38 s each on one H100.", "r²SCAN single point, with a search for lower electronic states, in the DFT code, 2 runs (108 to 156 atoms): 39 to 46 s each on one H200.", "PBEsol single point, with a search for lower electronic states, in the DFT code, 2 runs (108 to 156 atoms): 25 to 31 s each on one H200.", "RPBE single point, with a search for lower electronic states, in the DFT code, 2 runs (108 to 156 atoms): 25 to 37 s each on one H200.", "r²SCAN relaxations of forms, paths and saddles in the DFT code, 11 runs (107 to 109 atoms): 252 to 2,412 s each on 8 vCPUs (AMD EPYC, Intel Xeon).", "PBEsol single point, with a search for lower electronic states, in the DFT code, 2 runs (107 atoms): 378 to 435 s each on 8 vCPUs (AMD EPYC 9755).", "RPBE single point, with a search for lower electronic states, in the DFT code, 2 runs (107 atoms): 362 to 495 s each on 8 vCPUs (AMD EPYC 9755)."]}